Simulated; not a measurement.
{"series": "The wires of Ir (fcc) along [100]", "what_changes": "the diameter, and with it the cross-section's shape and any surplus element", "about": "These values are gathered from the members' own records, and the series may have further members that aren't given here. A pair of members is compared in the methods that have both. The methods disagree on it if two put it in opposite orders, each by more than any stated margin, and it's otherwise too close to tell if one is within that margin. Signs are counted likewise. A percentage is null where the mean size is within the margin. Agreement between methods doesn't show that they're right.", "quantities": [{"quantity": "the ballistic conductance per area along [100], in 1/(fΩ m²)", "methods_and_checks": [{"for": ["0.43 nm, of Ir4", "1.68 nm, of Ir60", "2.04 nm, of Ir88"], "about": "Plane-wave DFT in VASP, for perfect, free-standing cuts through the crystal, relaxed in r²SCAN in their shortest repeat, and scaled to each other method's lattice. Sizes are nominal. The ballistic conductance counts the open channels at 300 K, and isn't a resistivity. It hasn't been checked against measurements."}, {"for": ["0.65 nm, of Ir9", "0.84 nm, of Ir15", "1.00 nm, of Ir21", "1.23 nm, of Ir32"], "about": "Plane-wave DFT in VASP, for perfect, free-standing cuts through the crystal, relaxed in r²SCAN in their shortest repeat, and scaled to each other method's lattice. PBEsol+SOC has spin–orbit coupling. Sizes are nominal. The ballistic conductance counts the open channels at 300 K, and isn't a resistivity. It hasn't been checked against measurements."}], "members": [{"member": "0.43 nm, of Ir4", "note": "It has moments in r²SCAN, unlike the bulk in these runs. r²SCAN tends to overestimate a metal's moments, so they may be too large or spurious. In r²SCAN two starts ended in different states of the spins, and this is the lowest that we found. In r²SCAN a start from larger moments didn't settle or gave no result.", "r²SCAN": 1.56, "PBEsol": 1.99, "RPBE": 1.43}, {"member": "0.65 nm, of Ir9", "note": "It has moments in r²SCAN, unlike the bulk in these runs. r²SCAN tends to overestimate a metal's moments, so they may be too large or spurious. The methods differ by over half on the largest moment, which is part of their spread. Its moments gain only 15 meV, on few k-points, and weren't checked on denser ones, which removed some such gains in other wires. In r²SCAN a start from larger moments didn't settle or gave no result.", "r²SCAN": 0.808, "PBEsol": 0.946, "RPBE": 0.799, "PBEsol+SOC": 0.987}, {"member": "0.84 nm, of Ir15", "note": "The density hadn't fully settled in the relaxation's last step, so the structure and the moments that are listed with it are less sure. It has moments in r²SCAN, unlike the bulk in these runs. r²SCAN tends to overestimate a metal's moments, so they may be too large or spurious. The methods differ by over half on the largest moment, which is part of their spread. In r²SCAN a start from larger moments didn't settle or gave no result.", "r²SCAN": 0.943, "PBEsol": 1.41, "RPBE": 1.2, "PBEsol+SOC": 0.738}, {"member": "1.00 nm, of Ir21", "r²SCAN": 0.873, "PBEsol": 0.866, "RPBE": 0.832, "PBEsol+SOC": 0.794}, {"member": "1.23 nm, of Ir32", "r²SCAN": 0.993, "PBEsol": 1.08, "RPBE": 0.991, "PBEsol+SOC": 0.861}, {"member": "1.68 nm, of Ir60", "r²SCAN": 0.822, "PBEsol": 0.822, "RPBE": 0.807}, {"member": "2.04 nm, of Ir88", "r²SCAN": 0.881, "PBEsol": 0.909, "RPBE": 0.884}], "agreement": {"margin": 0.06, "all methods": {"on_each_member's_sign": {"agree": 7, "disagree": 0}, "on_each_pair's_order": {"agree": 11, "disagree": 4, "too_close_to_tell": 6}}, "PBEsol against r²SCAN": {"on_each_member's_sign": {"agree": 7, "disagree": 0}, "on_each_pair's_order": {"agree": 14, "disagree": 1, "too_close_to_tell": 6}, "mean_difference": 0.163, "mean_absolute_difference_as_percent_of_the_mean_size": 16.8, "mean_absolute_difference_in_changes_between_members_as_percent_of_their_mean_size": 89.7}, "RPBE against r²SCAN": {"on_each_member's_sign": {"agree": 7, "disagree": 0}, "on_each_pair's_order": {"agree": 15, "disagree": 0, "too_close_to_tell": 6}, "mean_difference": 0.009, "mean_absolute_difference_as_percent_of_the_mean_size": 6.6, "mean_absolute_difference_in_changes_between_members_as_percent_of_their_mean_size": 47.3}, "PBEsol+SOC against r²SCAN": {"on_each_member's_sign": {"agree": 4, "disagree": 0}, "on_each_pair's_order": {"agree": 1, "disagree": 3, "too_close_to_tell": 2}, "mean_difference": -0.0592, "mean_absolute_difference_as_percent_of_the_mean_size": 16.5, "mean_absolute_difference_in_changes_between_members_as_percent_of_their_mean_size": 192.8}}}, {"quantity": "the excess energy over the bulk and any surplus element, for the nominal surface, in J/m²", "methods_and_checks": [{"for": ["0.43 nm, of Ir4", "1.68 nm, of Ir60", "2.04 nm, of Ir88"], "about": "Plane-wave DFT in VASP, for perfect, free-standing cuts through the crystal, relaxed in r²SCAN in their shortest repeat, and scaled to each other method's lattice. Sizes are nominal. The ballistic conductance counts the open channels at 300 K, and isn't a resistivity. It hasn't been checked against measurements."}, {"for": ["0.65 nm, of Ir9", "0.84 nm, of Ir15", "1.00 nm, of Ir21", "1.23 nm, of Ir32"], "about": "Plane-wave DFT in VASP, for perfect, free-standing cuts through the crystal, relaxed in r²SCAN in their shortest repeat, and scaled to each other method's lattice. PBEsol+SOC has spin–orbit coupling. Sizes are nominal. The ballistic conductance counts the open channels at 300 K, and isn't a resistivity. It hasn't been checked against measurements."}], "members": [{"member": "0.43 nm, of Ir4", "note": "It has moments in r²SCAN, unlike the bulk in these runs. r²SCAN tends to overestimate a metal's moments, so they may be too large or spurious. In r²SCAN two starts ended in different states of the spins, and this is the lowest that we found. In r²SCAN a start from larger moments didn't settle or gave no result.", "r²SCAN": 3.44, "PBEsol": 3.85, "RPBE": 2.95}, {"member": "0.65 nm, of Ir9", "note": "It has moments in r²SCAN, unlike the bulk in these runs. r²SCAN tends to overestimate a metal's moments, so they may be too large or spurious. The methods differ by over half on the largest moment, which is part of their spread. Its moments gain only 15 meV, on few k-points, and weren't checked on denser ones, which removed some such gains in other wires. In r²SCAN a start from larger moments didn't settle or gave no result.", "r²SCAN": 3.54, "PBEsol": 3.78, "RPBE": 2.97}, {"member": "0.84 nm, of Ir15", "note": "The density hadn't fully settled in the relaxation's last step, so the structure and the moments that are listed with it are less sure. It has moments in r²SCAN, unlike the bulk in these runs. r²SCAN tends to overestimate a metal's moments, so they may be too large or spurious. The methods differ by over half on the largest moment, which is part of their spread. In r²SCAN a start from larger moments didn't settle or gave no result.", "r²SCAN": 3.55, "PBEsol": 3.78, "RPBE": 2.99}, {"member": "1.00 nm, of Ir21", "r²SCAN": 3.32, "PBEsol": 3.54, "RPBE": 2.78}, {"member": "1.23 nm, of Ir32", "r²SCAN": 3.39, "PBEsol": 3.61, "RPBE": 2.85}, {"member": "1.68 nm, of Ir60", "r²SCAN": 3.35, "PBEsol": 3.56, "RPBE": 2.81}, {"member": "2.04 nm, of Ir88", "r²SCAN": 3.3, "PBEsol": 3.5, "RPBE": 2.76}], "agreement": {"margin": 0.03, "all methods": {"on_each_member's_sign": {"agree": 7, "disagree": 0}, "on_each_pair's_order": {"agree": 16, "disagree": 2, "too_close_to_tell": 3}}, "PBEsol against r²SCAN": {"on_each_member's_sign": {"agree": 7, "disagree": 0}, "on_each_pair's_order": {"agree": 16, "disagree": 2, "too_close_to_tell": 3}, "mean_difference": 0.247, "mean_absolute_difference_as_percent_of_the_mean_size": 7.2, "mean_absolute_difference_in_changes_between_members_as_percent_of_their_mean_size": 54.7}, "RPBE against r²SCAN": {"on_each_member's_sign": {"agree": 7, "disagree": 0}, "on_each_pair's_order": {"agree": 17, "disagree": 0, "too_close_to_tell": 4}, "mean_difference": -0.54, "mean_absolute_difference_as_percent_of_the_mean_size": 15.8, "mean_absolute_difference_in_changes_between_members_as_percent_of_their_mean_size": 21.9}}}]}